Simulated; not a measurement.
{"formula": "Zr5Si2Te", "space_group": "I4/mcm", "property": "Bader charges", "method": {"name": "r²SCAN, with Bader's analysis of the density", "program": "our DFT code", "known_error": "In our tests on over 100 crystals, our DFT code's and VASP's mean charges of an element differed by 0.01 e in the median, and by about 0.3 e at most, in perchlorates, where our DFT code's match a calculation with all the electrons."}, "notes": ["Sites are numbered by element in the order of the structure's list, and are given only where an element's atoms differ by 0.05 e or more.", "A Bader charge is not an oxidation state: in a salt it's usually smaller, and in an alloy it also counts how the atoms share the space.", "Our own script averages the atoms' charges, and gives any maximum of the density on a bond between two like atoms of a non-metal or metalloid to those atoms.", "Electrons between the atoms, as in an electride, count as an atom's unless the density has a maximum there.", "The values leave out spin–orbit coupling."], "structure": {"cell": {"a": 7.035, "c": 12.981}, "sites": [["Zr", "4c", 0, 0, 0], ["Zr", "16l", 0.1649, 0.6649, 0.141], ["Si", "8h", 0.3712, 0.8712, 0], ["Te", "4a", 0, 0, 0.25]], "relaxed_in": "r²SCAN", "starting_structure": "a guess, made by putting other elements into another crystal's structure, and relaxing or resizing it with learned potentials"}, "values": {"mean_charges_e": {"Zr": 1.06, "Si": -1.79, "Te": -1.71}, "charges_of_unlike_sites_e": {"Zr1": 1.01, "Zr2": 1.07}, "mean_basin_volumes_Å3": {"Zr": 17.2, "Si": 22.1, "Te": 30.4}}, "ground_state": {"method": "r²SCAN", "program": "our DFT code", "energy_above_hull_meV_per_atom": 0, "magnetic_order": "none"}, "run_times": {"this_property": ["Our DFT code, r²SCAN single point with Bader charges (16 atoms, 288 k-points): 47 s on 4 vCPUs (AMD EPYC)."]}}